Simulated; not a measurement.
{"material": "Pnma LaLuO₃(001) on F-43m CdSe(110)", "family": "junctions of semiconductors and insulators", "design": {"substrate": "CdSe F-43m", "film": "LaLuO3", "fit": 1}, "method": "One abrupt interface between two stoichiometric slabs in vacuum, at 0 K, with the film strained to the substrate. Indices are on the axes of each space group's standard setting. Each crystal was relaxed beforehand in r²SCAN+rVV10 in VASP. The learned potential PET-MAD ranked its faces and endings, and with D3 chose the arrangement, and but for magnetic metals and some other magnets set the film's thinning and inner displacements and each slab's far face, which DFT holds as they are. r²SCAN+rVV10 in our DFT code (PAW, 480 eV, dipole correction) relaxed up to 6 Å on each side of the interface, and the same atoms of each slab alone, for up to three pairs of endings. The values are those of the pair with the highest work of separation less the cost of its two cuts, which is the potential's less what the bare slabs gain in DFT. Band edges are those of the unstrained bulk crystals in HSE06, plus any spin–orbit shift from r²SCAN in VASP, lined up by the atoms' potentials in each slab's middle, and followed to the interface along any field there.", "check_against_measurements": {"summary": "The valence offsets were compared with published measurements on 103 pairs, whatever face was measured, and the conduction offsets on 40, many of them derived from measured gaps. They were 0.91 and 0.93 eV off (root mean square). Half of the valence offsets were within 0.38 eV, but 19 missed by over 1 eV, and the worst by 3.9 eV. Sorted afterwards, those with a face that is said to be made neutral by a partly filled plane, or with a warning of a field, did no better than predicting no change, and those with a gap of over 6 eV were about 1.2 eV off. The work and the dipole are unchecked. About a fifth of the library was added after this comparison: most of its magnets, ordered alloys and semimetals, every crystal of over 24 atoms, and those with Pr, Nd or a noble gas.", "properties": {"valence offset": {"bar": "missed, with a mean error in a change of 0.92 eV, against a bar of 0.35 and 1.76 for predicting no change", "least_change_taken_as_resolved": "0.95 eV"}, "conduction offset": {"bar": "missed, with a mean error in a change of 0.70 eV, against a bar of 0.35 and 1.42 for predicting no change", "least_change_taken_as_resolved": "0.95 eV"}}}, "known_limit": "Where our DFT code holds a lanthanide's 4f shell in the core, it uses pslibrary's PAW files with an added f projector. That projector was set by agreement with VASP, so a repeat in VASP isn't wholly independent. Our DFT code often warns that a k-mesh, which is shifted off Γ, lacks the crystal's symmetry. For 107 bulk crystals with that warning, the HSE06 gaps were within 0.1 eV of VASP's. Its effect on the slabs is untested.", "warnings": ["The 4f electrons of Lu are held in the core, as for a trivalent atom, by pslibrary's PAW files with an added f projector that was set by agreement with VASP.", "Nothing tests how far the two crystals would react in time, or whether this interface could be grown. Other faces, endings or oxygen contents can give very different values."], "substrate": {"formula": "CdSe", "space_group": "F-43m", "lattice_lengths_A": [6.111, 6.111, 6.111], "face": "(110)", "cells_in_the_ending": 1, "outer_planes_before_relaxing": "CdSe, CdSe at 2.2 Å", "on_the_relaxed_bare_face": "each element's outermost atom lies at a depth of 0.0 Å for Se and 0.7 Å for Cd", "hse06_gap_eV": 1.39, "r2scan_rvv10_gap_without_spin_orbit_coupling_eV": 1.01, "spin_orbit_coupling_included": true, "bare_ionisation_energy_eV": 6.18, "bare_electron_affinity_eV": 4.79}, "film": {"formula": "LaLuO3", "space_group": "Pnma", "lattice_lengths_A": [5.956, 8.295, 5.778], "face": "(001)", "cells_in_the_ending": 1, "outer_planes_before_relaxing": "O₂, O at 0.5 Å, La₂Lu₂ at 1.1 Å, O at 1.8 Å", "on_the_relaxed_bare_face": "each element's outermost atom lies at a depth of 0.0 Å for O, 0.6 Å for La and 0.9 Å for Lu", "note": "The lattice lengths are the unstrained crystal's, and the bare levels the strained film's.", "hse06_gap_eV": 6.56, "r2scan_rvv10_gap_without_spin_orbit_coupling_eV": 5.11, "spin_orbit_coupling_included": true, "bare_ionisation_energy_eV": 5.96, "bare_electron_affinity_eV": -0.59}, "fit": "1 cell of LaLuO₃(001) on 2 of CdSe(110), with [100] along [001], in 52.8 Å² and 114 atoms; the film is strained by +4.2% and +2.6% in the plane and −2.7% along its normal", "values": {"valence_offset_eV": -0.97, "conduction_offset_eV": 4.19, "work_of_separation_J_per_m2": 1.15, "shortest_distance_across_A": 2.17, "interface_dipole_eV": -1.19, "alignment": "straddling (type I), with the lower conduction edge in CdSe and the higher valence edge in CdSe"}, "standard_errors": {}, "definitions": {"valence_offset_eV": "The film's valence edge less the substrate's.", "conduction_offset_eV": "The film's conduction edge less the substrate's.", "work_of_separation_J_per_m2": "The energy to part the interface into two relaxed slabs, with the film still strained.", "shortest_distance_across_A": "The shortest distance between an atom of the substrate and one of the film.", "interface_dipole_eV": "How far joining raises the film's levels against the substrate's, from where a common vacuum level puts them."}, "search": ["the learned potential PET-MAD, with D3's dispersion, relaxed 32 placings, and has a work of separation of 1.21 J/m² for this one", "CdSe ends, before relaxing and in one cell of its face, in CdSe, CdSe at 2.2 Å", "LaLuO₃ ends, before relaxing and in one cell of its face, in O₂, O at 0.5 Å, La₂Lu₂ at 1.1 Å, O at 1.8 Å"], "other_endings": [], "bonding": "shortest distance across 2.17 Å (O–Cd, the film's atom first); contacts within 1.17 times their covalent radii and 0.7 Å of both atoms' shortest: O–Cd 3.8 per nm² at 2.17–2.24 Å, Lu–Se 3.8 per nm² at 2.92–2.96 Å, La–Se 5.7 per nm² at 3.41–3.56 Å", "structure": {"cell_A": [[0.0, 6.111, 0.0], [-8.642, 0.0, 0.0], [0.0, 0.0, 56.0]], "symbols": "Cd Se Cd Se Cd Se Cd Se Cd Se Cd Se Cd Se Cd Se Cd Se Cd Se Cd Se Cd Se Cd Se Cd Se Cd Se Cd Se Cd Se Cd Se Cd Se Cd Se Cd Se Cd Se O O O La Lu Lu La O O O O O O La Lu Lu La O O O O O O La Lu Lu La O O O O O O La Lu Lu La O O O O O O La Lu Lu La O O O O O O La Lu Lu La O O O O O O La Lu Lu La O O O", "substrate_atoms": 44, "positions_from_the_learned_potential_A": [[-4.32, 0.48, 7.8], [-2.15, 1.69, 7.07], [-2.16, 3.07, 9.29], [-4.32, 4.6, 9.46], [-4.32, 0.04, 11.62], [-2.16, 1.57, 11.53], [-2.16, 3.06, 13.73], [-4.32, 4.58, 13.73], [-4.32, 0.0, 15.89], [-2.16, 1.53, 15.89], [-2.16, 3.06, 18.05], [-4.32, 4.58, 18.05], [-4.32, 0.0, 20.21], [-2.16, 1.53, 20.21], [-2.16, 3.06, 22.37], [-4.32, 4.58, 22.37], [-4.3, 0.09, 24.43], [-2.12, 1.56, 24.55], [-2.17, 3.07, 26.7], [-4.29, 4.6, 26.55], [-4.51, 5.95, 28.73], [-2.32, 1.51, 28.84], [-8.64, 0.48, 7.8], [-6.48, 1.69, 7.07], [-6.48, 3.07, 9.29], [-8.64, 4.6, 9.46], [-8.64, 0.04, 11.62], [-6.48, 1.57, 11.53], [-6.48, 3.06, 13.73], [0.0, 4.58, 13.73], [0.0, 0.0, 15.89], [-6.48, 1.53, 15.89], [-6.48, 3.06, 18.05], [0.0, 4.58, 18.05], [0.0, 0.0, 20.21], [-6.48, 1.53, 20.21], [-6.48, 3.06, 22.37], [0.0, 4.58, 22.37], [-0.02, 6.06, 24.53], [-6.52, 1.51, 24.52], [-6.45, 3.13, 26.57], [-0.01, 4.6, 26.79], [-8.58, 0.24, 28.7], [-6.46, 1.83, 28.86], [-6.58, 2.58, 48.92], [-1.84, 2.57, 48.93], [-4.21, 0.92, 48.3], [-8.53, 3.64, 48.29], [-2.05, 0.62, 48.07], [-6.38, 0.62, 48.07], [-4.21, 3.26, 48.35], [-8.53, 0.04, 47.86], [-5.75, 4.73, 47.12], [-2.67, 4.72, 47.13], [-6.12, 1.43, 46.19], [-2.3, 1.43, 46.19], [-8.53, 3.18, 46.06], [-4.21, 0.05, 45.55], [-2.06, 3.48, 45.39], [-6.36, 3.48, 45.38], [-8.53, 0.77, 45.2], [-4.21, 3.73, 44.74], [-6.99, 5.25, 44.23], [-1.43, 5.23, 44.22], [-6.95, 2.26, 43.64], [-1.46, 2.23, 43.66], [-4.21, 0.72, 43.2], [-8.53, 3.81, 42.68], [-2.05, 0.42, 42.55], [-6.37, 0.42, 42.55], [-4.21, 3.15, 42.42], [-8.53, 0.12, 41.89], [-5.79, 4.69, 41.46], [-2.64, 4.73, 41.43], [-5.79, 1.64, 40.83], [-2.64, 1.67, 40.85], [-8.53, 3.18, 40.39], [-4.2, 0.09, 39.87], [-2.05, 3.48, 39.74], [-6.37, 3.48, 39.74], [-8.53, 0.75, 39.61], [-4.21, 3.77, 39.08], [-6.95, 5.32, 38.64], [-1.46, 5.28, 38.62], [-6.95, 2.26, 38.02], [-1.46, 2.23, 38.04], [-4.21, 0.72, 37.58], [-8.53, 3.81, 37.06], [-2.05, 0.42, 36.93], [-6.37, 0.42, 36.93], [-4.21, 3.15, 36.8], [-8.53, 0.12, 36.27], [-5.79, 4.69, 35.84], [-2.64, 4.73, 35.81], [-5.79, 1.71, 35.22], [-2.65, 1.74, 35.26], [-8.52, 3.21, 34.77], [-4.21, 0.1, 34.26], [-2.03, 3.51, 34.09], [-6.38, 3.51, 34.05], [-8.5, 0.81, 34.0], [-4.19, 3.8, 33.41], [-6.66, 5.54, 33.25], [-1.64, 5.53, 33.3], [-7.0, 2.34, 32.28], [-1.39, 2.21, 32.36], [-4.17, 0.81, 31.9], [-0.07, 3.49, 30.96], [-2.06, 0.24, 31.43], [-6.34, 0.33, 31.4], [-4.14, 3.23, 31.13], [-8.49, 5.9, 30.92], [-5.57, 4.81, 30.27], [-2.27, 4.4, 30.62]], "relaxed_positions_A": [[-4.32, 0.48, 7.8], [-2.15, 1.69, 7.07], [-2.16, 3.07, 9.29], [-4.32, 4.6, 9.46], [-4.32, 0.04, 11.62], [-2.16, 1.57, 11.53], [-2.16, 3.06, 13.73], [-4.32, 4.58, 13.73], [-4.32, 0.0, 15.89], [-2.16, 1.53, 15.89], [-2.16, 3.06, 18.05], [-4.32, 4.58, 18.05], [-4.32, 0.0, 20.21], [-2.16, 1.53, 20.21], [-2.16, 3.06, 22.37], [-4.32, 4.58, 22.37], [-4.3, 0.09, 24.46], [-2.12, 1.57, 24.54], [-2.19, 3.08, 26.73], [-4.31, 4.6, 26.55], [-4.5, 5.94, 28.78], [-2.33, 1.5, 28.83], [-8.64, 0.48, 7.8], [-6.48, 1.69, 7.07], [-6.48, 3.07, 9.29], [-8.64, 4.6, 9.46], [-8.64, 0.04, 11.62], [-6.48, 1.57, 11.53], [-6.48, 3.06, 13.73], [0.0, 4.58, 13.73], [0.0, 0.0, 15.89], [-6.48, 1.53, 15.89], [-6.48, 3.06, 18.05], [0.0, 4.58, 18.05], [0.0, 0.0, 20.21], [-6.48, 1.53, 20.21], [-6.48, 3.06, 22.37], [0.0, 4.58, 22.37], [-0.03, 6.06, 24.56], [-6.52, 1.51, 24.51], [-6.45, 3.11, 26.6], [-0.01, 4.59, 26.78], [-8.6, 0.24, 28.73], [-6.47, 1.81, 28.87], [-6.57, 2.55, 48.92], [-1.84, 2.55, 48.92], [-4.21, 0.89, 48.29], [-8.53, 3.62, 48.28], [-2.04, 0.59, 48.07], [-6.37, 0.59, 48.06], [-4.21, 3.23, 48.34], [-8.53, 0.01, 47.86], [-5.74, 4.7, 47.12], [-2.66, 4.7, 47.12], [-6.12, 1.4, 46.18], [-2.3, 1.4, 46.19], [-8.53, 3.15, 46.06], [-4.21, 0.02, 45.55], [-2.06, 3.45, 45.39], [-6.36, 3.45, 45.38], [-8.53, 0.74, 45.2], [-4.2, 3.7, 44.74], [-6.99, 5.22, 44.23], [-1.43, 5.21, 44.22], [-6.94, 2.23, 43.64], [-1.46, 2.2, 43.66], [-4.21, 0.69, 43.19], [-8.53, 3.78, 42.67], [-2.04, 0.39, 42.54], [-6.36, 0.39, 42.54], [-4.2, 3.12, 42.41], [-8.52, 0.09, 41.89], [-5.79, 4.67, 41.45], [-2.64, 4.7, 41.43], [-5.79, 1.61, 40.82], [-2.63, 1.65, 40.85], [-8.52, 3.15, 40.39], [-4.2, 0.06, 39.86], [-2.04, 3.45, 39.73], [-6.36, 3.45, 39.73], [-8.53, 0.73, 39.6], [-4.21, 3.74, 39.08], [-6.94, 5.29, 38.64], [-1.45, 5.25, 38.61], [-6.94, 2.23, 38.02], [-1.46, 2.2, 38.04], [-4.21, 0.69, 37.57], [-8.53, 3.78, 37.05], [-2.04, 0.39, 36.92], [-6.36, 0.39, 36.92], [-4.2, 3.12, 36.79], [-8.52, 0.09, 36.27], [-5.79, 4.67, 35.83], [-2.64, 4.7, 35.8], [-5.82, 1.65, 35.21], [-2.61, 1.68, 35.24], [-8.52, 3.19, 34.74], [-4.2, 0.06, 34.26], [-2.03, 3.48, 34.11], [-6.37, 3.48, 34.07], [-8.5, 0.76, 34.02], [-4.19, 3.75, 33.43], [-6.68, 5.46, 33.21], [-1.64, 5.46, 33.26], [-6.97, 2.29, 32.29], [-1.43, 2.2, 32.35], [-4.17, 0.77, 31.87], [-0.05, 3.51, 31.04], [-2.05, 0.23, 31.44], [-6.34, 0.32, 31.42], [-4.13, 3.23, 31.15], [-8.49, 5.93, 30.92], [-5.58, 4.8, 30.28], [-2.26, 4.43, 30.58]], "largest_force_eV_per_A": 0.009}, "notes_on_the_results": {"warnings": ["In the slab of LaLuO₃, the elements' potentials have shifted from the bulk's by amounts that differ by 0.42 eV, and their mean places its edges."]}, "run_times": ["structure search with the learned potential PET-MAD and D3 (114 atoms): 196 s on 16 vCPUs (AMD EPYC).", "r²SCAN+rVV10 potentials and edges of a bulk crystal in our DFT code (2 atoms): 6 s on 16 vCPUs (Intel Xeon).", "HSE06 band edges of a bulk crystal in our DFT code (2 atoms): 11 s on 16 vCPUs (Intel Xeon).", "r²SCAN+rVV10 potentials and edges of a bulk crystal in our DFT code (20 atoms): 13 s on 16 vCPUs (AMD EPYC).", "HSE06 band edges of a bulk crystal in our DFT code (20 atoms): 108 s on 60 vCPUs (AMD EPYC).", "r²SCAN+rVV10 relaxation of a slab in our DFT code, 2 runs (70 to 114 atoms): 299 to 2,284 s each on 16 vCPUs (AMD EPYC).", "r²SCAN+rVV10 single point of a slab in our DFT code, 2 runs (70 to 114 atoms): 196 to 3,163 s each on 16 vCPUs (Intel Xeon).", "r²SCAN+rVV10 relaxation of a slab in our DFT code (44 atoms): 25 s on 16 vCPUs (AMD EPYC).", "r²SCAN+rVV10 single point of a slab in our DFT code (44 atoms): 150 s on 16 vCPUs (Intel Xeon)."]}